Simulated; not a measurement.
{"material": "I-4 Ti₃Ge(110) on P2₁/c La₂SiO₅(100)", "family": "metals on semiconductors and insulators", "design": {"substrate": "La2SiO5", "film": "Ti3Ge", "fit": 1}, "method": "One abrupt interface between two stoichiometric slabs in vacuum, at 0 K, with the film strained to the substrate. Indices are on the axes of each space group's standard setting. Each crystal was relaxed beforehand in r²SCAN+rVV10 in VASP. The learned potential PET-MAD ranked its faces and endings, and with D3 chose the arrangement, and but for magnetic metals and some other magnets set the film's thinning and inner displacements and each slab's far face, which DFT holds as they are. r²SCAN+rVV10 in our DFT code (PAW, 480 eV, dipole correction) relaxed up to 6 Å on each side of the interface, and the same atoms of each slab alone, for up to three pairs of endings. The values are those of the pair with the highest work of separation less the cost of its two cuts, which is the potential's less what the bare slabs gain in DFT. Band edges are those of the unstrained bulk crystals in HSE06, plus any spin–orbit shift from r²SCAN in VASP, lined up by the atoms' potentials in each slab's middle, and followed to the interface along any field there.", "check_against_measurements": {"summary": "The barriers were compared with published measurements on 249 pairs, whatever face was measured and with a pair's two barriers related by its measured gap, and were 0.45 eV off for electrons and 0.53 for holes (root mean square), with the largest misses on wide gaps. Their differences between two substrates under one metal beat predicting none, though for electrons only narrowly without the gaps of over 5 eV, but those between two metals on one substrate didn't: they were 0.44 eV off against 0.38, though 70% of those measured at 0.2 eV or more had the right sign. The works were compared with those of 62 pairs, mostly from liquid drops on ceramics or glass and then raised by 28% (the median by which the solid metals' calculated surface energies exceed their liquids' measured surface tensions), and were 0.76 J/m² too high on average, most of all on nitrides, SiC and diamond, and their differences were worse than predicting none (1.04 against 0.54 J/m²). The dipole is unchecked. Where two metals' barriers were calculated to differ by 0.65 eV or more, the measured difference was typically a third of that, so a ranking of metals is the calculation's, and may not hold in real contacts. The 25 electron barriers that were calculated at 0.6 eV or less, with 1.5 eV or more for holes, were 0.5 eV too low on average. About a fifth of the library was added after this comparison: most of its magnets, ordered alloys and semimetals, every crystal of over 24 atoms, and those with Pr, Nd or a noble gas. Eleven electron barriers with those metals, seven of them Cr's, were then 0.77 eV off, or 0.43 without Cr on BN, which was 2.2 eV too low. Three more were stopped unfinished.", "properties": {"electron barrier": {"bar": "missed, with an error in a change of substrate of 0.63 eV, against a bar of 0.40 and 1.31 for predicting no change", "least_change_taken_as_resolved": "0.65 eV"}, "hole barrier": {"bar": "missed, with an error in a change of substrate of 0.80 eV, against a bar of 0.40 and 1.71 for predicting no change", "least_change_taken_as_resolved": "0.8 eV"}}, "failed": {"a barrier's change between two metals on one substrate": "an error of 0.44 eV, against a bar of 0.40 and 0.38 for predicting no change", "work of separation": "an error in a change of 1.04 J/m², against a bar of 0.45 and 0.54 for predicting no change"}}, "known_limit": "Against measurements of liquid metals on crystals with a gap, this method's works of separation did worse than predicting no change. They are those of ideal, clean faces, and can be many times the measured ones, above all on diamond, SiC and nitrides.", "warnings": ["Only those faces of La₂SiO₅ that have small cells were tried, so it may have one of lower energy.", "Nothing tests how far the two crystals would react in time, or whether this interface could be grown. Other faces, endings or oxygen contents can give very different values."], "substrate": {"formula": "La2SiO5", "space_group": "P2_1/c", "lattice_lengths_A": [9.279, 7.502, 7.012], "face": "(100)", "cells_in_the_ending": 1, "outer_planes_before_relaxing": "La₂O₂, O₂ at 0.4 Å, Si₂O₂ at 1.0 Å, O₄ at 2.6 Å", "on_the_relaxed_bare_face": "each element's outermost atom lies at a depth of 0.0 Å for O, 0.1 Å for La and 0.6 Å for Si", "hse06_gap_eV": 6.24, "r2scan_rvv10_gap_without_spin_orbit_coupling_eV": 5.07, "spin_orbit_coupling_included": true, "bare_ionisation_energy_eV": 6.05, "bare_electron_affinity_eV": -0.2}, "film": {"formula": "Ti3Ge", "space_group": "I-4", "lattice_lengths_A": [10.184, 10.184, 5.129], "face": "(110)", "cells_in_the_ending": 1, "outer_planes_before_relaxing": "Ti₂, TiGe at 0.5 Å, Ge at 1.1 Å, Ti at 1.5 Å", "on_the_relaxed_bare_face": "each element's outermost atom lies at a depth of 0.0 Å for Ti and 0.2 Å for Ge", "note": "The lattice lengths are the unstrained crystal's, and the bare levels the strained film's.", "bare_work_function_eV": 3.6}, "fit": "3 cells of Ti₃Ge(110) on 2 of La₂SiO₅(100), with [1-13] along [01-1], in 105.2 Å² and 288 atoms; the film is strained by −2.5% and −2.6% in the plane and +1.7% along its normal", "values": {"electron_barrier_eV": 1.66, "hole_barrier_eV": 4.58, "work_of_separation_J_per_m2": 1.57, "shortest_distance_across_A": 1.97, "interface_dipole_eV": 2.14}, "standard_errors": {}, "definitions": {"electron_barrier_eV": "The substrate's conduction edge less the Fermi level.", "hole_barrier_eV": "The Fermi level less the substrate's valence edge.", "work_of_separation_J_per_m2": "The energy to part the interface into two relaxed slabs, with the film still strained.", "shortest_distance_across_A": "The shortest distance between an atom of the substrate and one of the film.", "interface_dipole_eV": "How far joining raises the film's levels against the substrate's, from where a common vacuum level puts them."}, "search": ["the learned potential PET-MAD, with D3's dispersion, relaxed 32 placings, and has a work of separation of 1.63 J/m² for this one", "La₂SiO₅ ends, before relaxing and in one cell of its face, in La₂O₂, O₂ at 0.4 Å, Si₂O₂ at 1.0 Å, O₄ at 2.6 Å", "Ti₃Ge ends, before relaxing and in one cell of its face, in Ti₂, TiGe at 0.5 Å, Ge at 1.1 Å, Ti at 1.5 Å"], "other_endings": [], "bonding": "shortest distance across 1.97 Å (Ti–O, the film's atom first); contacts within 1.17 times their covalent radii and 0.7 Å of both atoms' shortest: Ti–O 7.6 per nm² at 1.97–2.40 Å, Ti–La 4.8 per nm² at 3.04–3.78 Å, Ge–La 4.8 per nm² at 3.09–3.58 Å", "structure": {"cell_A": [[7.012, 7.502, 0.0], [-7.012, 7.502, 0.0], [0.0, 0.0, 53.76]], "symbols": "O O La La O O Si Si O O O O O O La La La La O O O O O O Si Si O O La La O O O O La La O O Si Si O O O O O O La La La La O O O O O O Si Si O O La La O O O O La La O O Si Si O O O O O O La La La La O O O O O O Si Si O O La La O O O O La La O O Si Si O O O O O O La La La La O O O O O O Si Si O O La La O O O O La La O O Si Si O O O O O O La La La La O O O O O O Si Si O O La La O O O O La La O O Si Si O O O O O O La La La La O O O O O O Si Si O O La La O O Ti Ti Ge Ti Ge Ti Ti Ti Ti Ti Ti Ge Ti Ge Ti Ti Ti Ti Ge Ti Ge Ti Ti Ti Ti Ti Ti Ge Ti Ge Ti Ti Ti Ti Ge Ti Ge Ti Ti Ti Ti Ti Ti Ge Ti Ge Ti Ti Ti Ti Ge Ti Ge Ti Ti Ti Ti Ti Ti Ge Ti Ge Ti Ti Ti Ti Ge Ti Ge Ti Ti Ti Ti Ti Ti Ge Ti Ge Ti Ti Ti Ti Ge Ti Ge Ti Ti Ti Ti Ti Ti Ge Ti Ge Ti Ti", "substrate_atoms": 192, "positions_from_the_learned_potential_A": [[-3.82, 9.56, 7.21], [-0.32, 9.19, 7.22], [3.08, 4.42, 7.19], [-0.43, 14.33, 7.19], [-1.63, 11.69, 7.17], [1.88, 7.06, 7.17], [-4.02, 8.07, 7.8], [-0.51, 10.67, 7.8], [0.81, 4.18, 7.83], [4.32, 7.07, 7.83], [-4.26, 8.32, 9.44], [-0.76, 10.43, 9.45], [3.13, 4.63, 9.44], [-0.37, 14.11, 9.44], [0.79, 4.69, 10.32], [4.3, 6.56, 10.32], [-2.99, 10.24, 10.57], [0.52, 1.01, 10.56], [1.76, 2.82, 11.45], [-1.75, 8.43, 11.45], [2.02, 6.49, 11.52], [-1.49, 12.26, 11.52], [-2.89, 10.72, 13.03], [-6.4, 8.03, 13.03], [1.83, 6.92, 13.08], [-1.68, 11.84, 13.08], [-0.41, 10.97, 13.66], [-3.92, 7.78, 13.66], [1.92, 2.6, 13.88], [-1.58, 8.66, 13.88], [1.59, 5.65, 14.04], [5.09, 5.61, 14.04], [0.29, 1.86, 15.67], [-3.22, 9.4, 15.67], [-0.05, 12.41, 15.83], [3.46, 6.35, 15.83], [2.29, 4.03, 16.04], [5.79, 7.22, 16.04], [0.05, 0.58, 16.62], [-3.46, 10.67, 16.62], [-2.25, 11.78, 16.67], [1.26, 6.97, 16.67], [-0.15, 8.5, 18.2], [-3.66, 10.26, 18.2], [0.12, 4.7, 18.25], [3.62, 6.55, 18.25], [-2.15, 12.19, 19.15], [1.36, 6.57, 19.15], [1.06, 2.82, 19.35], [-2.44, 8.44, 19.35], [-1.2, 10.3, 20.24], [-4.71, 8.45, 20.24], [6.07, 6.51, 20.3], [2.57, 4.74, 20.3], [1.16, 3.22, 21.82], [-2.35, 8.03, 21.82], [5.88, 6.92, 21.88], [2.37, 4.34, 21.88], [-3.38, 10.97, 22.45], [0.13, 0.28, 22.45], [-1.04, 10.1, 22.67], [-4.55, 8.66, 22.67], [-1.37, 13.15, 22.83], [2.13, 5.61, 22.83], [-2.68, 9.36, 24.46], [0.83, 1.89, 24.46], [4.0, 4.91, 24.62], [0.5, 6.35, 24.62], [-0.67, 11.53, 24.84], [2.83, 7.22, 24.84], [-2.91, 8.09, 25.42], [0.59, 3.17, 25.42], [1.8, 4.28, 25.47], [5.31, 6.97, 25.47], [-3.1, 8.46, 27.0], [0.37, 2.77, 26.99], [4.2, 4.7, 27.04], [0.62, 6.54, 27.04], [1.88, 4.71, 27.88], [5.38, 6.58, 27.9], [-1.91, 10.3, 28.04], [-5.39, 8.44, 28.12], [-4.21, 10.35, 28.98], [-0.63, 8.41, 28.96], [2.98, 6.52, 29.01], [-0.39, 12.31, 29.24], [-1.89, 10.57, 30.48], [-5.24, 8.24, 30.61], [3.07, 6.96, 30.6], [-0.71, 11.67, 30.69], [0.29, 3.27, 31.63], [-2.91, 7.84, 31.62], [-4.23, 10.46, 31.31], [-0.54, 8.5, 31.32], [3.2, 5.59, 31.47], [-1.07, 12.82, 31.8], [3.19, 9.56, 7.21], [-0.32, 1.68, 7.22], [-3.93, 4.42, 7.19], [-0.43, 6.83, 7.19], [-1.63, 4.18, 7.17], [-5.14, 7.06, 7.17], [3.0, 8.07, 7.8], [-0.51, 3.17, 7.8], [0.81, 11.68, 7.83], [-2.7, 7.07, 7.83], [2.75, 8.32, 9.44], [-0.76, 2.93, 9.45], [-3.88, 4.63, 9.44], [-0.37, 6.61, 9.44], [0.79, 12.2, 10.32], [-2.71, 6.56, 10.32], [4.02, 10.24, 10.57], [0.52, 8.51, 10.56], [1.76, 10.32, 11.45], [5.26, 8.43, 11.45], [-4.99, 6.49, 11.52], [-1.49, 4.76, 11.52], [-2.89, 3.22, 13.03], [0.61, 8.03, 13.03], [-5.18, 6.92, 13.08], [-1.68, 4.34, 13.08], [-0.41, 3.47, 13.66], [3.09, 7.78, 13.66], [1.92, 10.1, 13.88], [5.43, 8.66, 13.88], [1.59, 13.15, 14.04], [-1.92, 5.61, 14.04], [0.29, 9.36, 15.67], [3.79, 9.4, 15.67], [-0.05, 4.91, 15.83], [-3.55, 6.35, 15.83], [2.29, 11.53, 16.04], [-1.22, 7.22, 16.04], [0.05, 8.09, 16.62], [3.55, 10.67, 16.62], [-2.25, 4.28, 16.67], [-5.75, 6.97, 16.67], [-0.15, 0.99, 18.2], [3.36, 10.26, 18.2], [0.12, 12.2, 18.25], [-3.39, 6.55, 18.25], [-2.15, 4.69, 19.15], [-5.66, 6.57, 19.15], [1.06, 10.32, 19.35], [4.57, 8.44, 19.35], [-1.2, 2.8, 20.24], [2.3, 8.45, 20.24], [-0.94, 6.51, 20.3], [2.57, 12.25, 20.3], [1.16, 10.72, 21.82], [4.66, 8.03, 21.82], [-1.13, 6.92, 21.88], [2.37, 11.84, 21.88], [3.64, 10.97, 22.45], [0.13, 7.78, 22.45], [-1.04, 2.6, 22.67], [2.47, 8.66, 22.67], [-1.37, 5.65, 22.83], [-4.88, 5.61, 22.83], [4.34, 9.36, 24.46], [0.83, 9.4, 24.46], [-3.01, 4.91, 24.62], [0.5, 13.85, 24.62], [-0.67, 4.03, 24.84], [-4.18, 7.22, 24.84], [4.1, 8.09, 25.42], [0.59, 10.67, 25.42], [1.8, 11.78, 25.47], [-1.7, 6.97, 25.47], [3.94, 8.51, 27.0], [0.4, 10.29, 27.0], [-2.82, 4.65, 27.14], [0.66, 14.01, 27.07], [1.93, 12.22, 27.94], [-1.58, 6.5, 27.94], [-1.85, 2.8, 28.36], [1.62, 8.42, 28.09], [2.77, 10.3, 29.05], [-0.55, 0.89, 29.02], [-3.79, 6.55, 29.32], [-0.19, 4.69, 29.34], [-2.12, 3.83, 30.71], [1.79, 7.99, 30.79], [-4.12, 7.04, 30.85], [-0.63, 4.46, 30.92], [0.5, 10.82, 31.39], [4.34, 7.99, 30.68], [2.93, 10.21, 31.36], [6.58, 7.64, 31.37], [-4.82, 5.83, 31.69], [-0.47, 5.9, 31.7], [-0.75, 9.26, 46.59], [1.8, 10.45, 46.44], [1.34, 12.92, 46.38], [-3.16, 10.55, 45.94], [-2.77, 8.05, 45.72], [-0.6, 11.55, 45.11], [2.31, 11.74, 44.04], [0.86, 9.4, 44.0], [-1.8, 9.41, 43.62], [3.77, 4.23, 43.51], [-0.29, 11.57, 42.4], [-5.18, 5.63, 41.93], [2.23, 10.6, 41.36], [-2.23, 7.91, 41.38], [-2.76, 10.43, 40.94], [-0.21, 9.32, 40.82], [-0.66, 11.82, 39.43], [1.88, 12.94, 39.3], [1.34, 10.4, 38.86], [-3.12, 8.13, 38.88], [-2.69, 10.66, 38.31], [-0.57, 9.12, 37.81], [2.33, 9.23, 36.7], [0.83, 11.9, 36.59], [-1.8, 11.93, 36.16], [-3.17, 9.26, 36.21], [-0.28, 8.97, 34.98], [1.83, 10.59, 34.49], [-4.87, 5.63, 33.66], [-2.2, 10.44, 33.91], [-2.83, 7.94, 33.68], [-0.15, 11.83, 33.42], [-0.75, 4.26, 46.59], [1.8, 5.45, 46.44], [1.34, 7.92, 46.38], [-3.16, 5.55, 45.94], [-2.77, 3.05, 45.72], [-0.6, 6.55, 45.11], [2.31, 6.73, 44.04], [0.86, 4.4, 44.0], [-1.8, 4.41, 43.62], [-3.24, 6.73, 43.51], [-0.29, 6.57, 42.4], [1.84, 8.13, 41.93], [2.23, 5.6, 41.36], [-2.23, 2.91, 41.38], [-2.76, 5.43, 40.94], [-0.21, 4.32, 40.82], [-0.66, 6.82, 39.43], [1.88, 7.94, 39.3], [1.34, 5.4, 38.86], [3.9, 10.63, 38.88], [-2.74, 5.66, 38.34], [-0.6, 4.08, 37.91], [2.37, 4.23, 36.82], [0.94, 6.9, 36.65], [-1.71, 7.02, 36.43], [-3.39, 4.17, 36.36], [-0.32, 4.23, 35.39], [1.98, 5.57, 34.62], [2.27, 8.03, 34.2], [-2.49, 5.58, 34.48], [-2.65, 3.08, 34.08], [-0.25, 6.33, 33.63], [6.26, 6.76, 46.59], [-5.21, 7.95, 46.44], [1.34, 2.92, 46.38], [3.85, 8.05, 45.94], [4.24, 5.55, 45.72], [-0.6, 1.55, 45.11], [-4.7, 9.23, 44.04], [-6.15, 6.9, 44.0], [5.21, 6.91, 43.62], [3.77, 9.23, 43.51], [-0.29, 1.57, 42.4], [1.84, 3.13, 41.93], [-4.78, 8.1, 41.36], [4.78, 5.41, 41.38], [4.25, 7.93, 40.94], [-0.21, 14.32, 40.82], [-0.66, 1.82, 39.43], [1.88, 2.94, 39.3], [-5.67, 7.9, 38.86], [3.9, 5.63, 38.88], [4.28, 8.14, 38.31], [-0.59, 14.1, 37.76], [-4.63, 6.76, 36.54], [0.93, 1.87, 36.67], [-1.76, 1.93, 36.33], [3.88, 6.79, 36.11], [-0.28, 14.1, 35.06], [-5.33, 8.15, 34.32], [2.34, 3.09, 34.48], [4.9, 8.08, 33.91], [4.26, 5.58, 33.31], [-0.09, 2.51, 33.47]], "relaxed_positions_A": [[-3.82, 9.56, 7.21], [-0.32, 9.19, 7.22], [3.08, 4.42, 7.19], [-0.43, 14.33, 7.19], [-1.63, 11.69, 7.17], [1.88, 7.06, 7.17], [-4.02, 8.07, 7.8], [-0.51, 10.67, 7.8], [0.81, 4.18, 7.83], [4.32, 7.07, 7.83], [-4.26, 8.32, 9.44], [-0.76, 10.43, 9.45], [3.13, 4.63, 9.44], [-0.37, 14.11, 9.44], [0.79, 4.69, 10.32], [4.3, 6.56, 10.32], [-2.99, 10.24, 10.57], [0.52, 1.01, 10.56], [1.76, 2.82, 11.45], [-1.75, 8.43, 11.45], [2.02, 6.49, 11.52], [-1.49, 12.26, 11.52], [-2.89, 10.72, 13.03], [-6.4, 8.03, 13.03], [1.83, 6.92, 13.08], [-1.68, 11.84, 13.08], [-0.41, 10.97, 13.66], [-3.92, 7.78, 13.66], [1.92, 2.6, 13.88], [-1.58, 8.66, 13.88], [1.59, 5.65, 14.04], [5.09, 5.61, 14.04], [0.29, 1.86, 15.67], [-3.22, 9.4, 15.67], [-0.05, 12.41, 15.83], [3.46, 6.35, 15.83], [2.29, 4.03, 16.04], [5.79, 7.22, 16.04], [0.05, 0.58, 16.62], [-3.46, 10.67, 16.62], [-2.25, 11.78, 16.67], [1.26, 6.97, 16.67], [-0.15, 8.5, 18.2], [-3.66, 10.26, 18.2], [0.12, 4.7, 18.25], [3.62, 6.55, 18.25], [-2.15, 12.19, 19.15], [1.36, 6.57, 19.15], [1.06, 2.82, 19.35], [-2.44, 8.44, 19.35], [-1.2, 10.3, 20.24], [-4.71, 8.45, 20.24], [6.07, 6.51, 20.3], [2.57, 4.74, 20.3], [1.16, 3.22, 21.82], [-2.35, 8.03, 21.82], [5.88, 6.92, 21.88], [2.37, 4.34, 21.88], [-3.38, 10.97, 22.45], [0.13, 0.28, 22.45], [-1.04, 10.1, 22.67], [-4.55, 8.66, 22.67], [-1.37, 13.15, 22.83], [2.13, 5.61, 22.83], [-2.68, 9.36, 24.46], [0.83, 1.89, 24.46], [4.0, 4.91, 24.62], [0.5, 6.35, 24.62], [-0.67, 11.53, 24.84], [2.83, 7.22, 24.84], [-2.91, 8.09, 25.42], [0.59, 3.17, 25.42], [1.8, 4.28, 25.47], [5.31, 6.97, 25.47], [-3.1, 8.47, 27.0], [0.36, 2.77, 26.99], [4.2, 4.7, 27.02], [0.62, 6.56, 27.02], [1.87, 4.71, 27.88], [5.38, 6.6, 27.93], [-1.91, 10.3, 28.06], [-5.4, 8.45, 28.12], [-4.2, 10.36, 28.96], [-0.64, 8.39, 28.98], [2.97, 6.5, 29.01], [-0.38, 12.33, 29.23], [-1.89, 10.58, 30.46], [-5.25, 8.23, 30.59], [3.09, 6.95, 30.6], [-0.71, 11.67, 30.69], [0.29, 3.31, 31.65], [-2.92, 7.82, 31.6], [-4.24, 10.48, 31.3], [-0.52, 8.52, 31.38], [3.19, 5.6, 31.5], [-1.1, 12.81, 31.79], [3.19, 9.56, 7.21], [-0.32, 1.68, 7.22], [-3.93, 4.42, 7.19], [-0.43, 6.83, 7.19], [-1.63, 4.18, 7.17], [-5.14, 7.06, 7.17], [3.0, 8.07, 7.8], [-0.51, 3.17, 7.8], [0.81, 11.68, 7.83], [-2.7, 7.07, 7.83], [2.75, 8.32, 9.44], [-0.76, 2.93, 9.45], [-3.88, 4.63, 9.44], [-0.37, 6.61, 9.44], [0.79, 12.2, 10.32], [-2.71, 6.56, 10.32], [4.02, 10.24, 10.57], [0.52, 8.51, 10.56], [1.76, 10.32, 11.45], [5.26, 8.43, 11.45], [-4.99, 6.49, 11.52], [-1.49, 4.76, 11.52], [-2.89, 3.22, 13.03], [0.61, 8.03, 13.03], [-5.18, 6.92, 13.08], [-1.68, 4.34, 13.08], [-0.41, 3.47, 13.66], [3.09, 7.78, 13.66], [1.92, 10.1, 13.88], [5.43, 8.66, 13.88], [1.59, 13.15, 14.04], [-1.92, 5.61, 14.04], [0.29, 9.36, 15.67], [3.79, 9.4, 15.67], [-0.05, 4.91, 15.83], [-3.55, 6.35, 15.83], [2.29, 11.53, 16.04], [-1.22, 7.22, 16.04], [0.05, 8.09, 16.62], [3.55, 10.67, 16.62], [-2.25, 4.28, 16.67], [-5.75, 6.97, 16.67], [-0.15, 0.99, 18.2], [3.36, 10.26, 18.2], [0.12, 12.2, 18.25], [-3.39, 6.55, 18.25], [-2.15, 4.69, 19.15], [-5.66, 6.57, 19.15], [1.06, 10.32, 19.35], [4.57, 8.44, 19.35], [-1.2, 2.8, 20.24], [2.3, 8.45, 20.24], [-0.94, 6.51, 20.3], [2.57, 12.25, 20.3], [1.16, 10.72, 21.82], [4.66, 8.03, 21.82], [-1.13, 6.92, 21.88], [2.37, 11.84, 21.88], [3.64, 10.97, 22.45], [0.13, 7.78, 22.45], [-1.04, 2.6, 22.67], [2.47, 8.66, 22.67], [-1.37, 5.65, 22.83], [-4.88, 5.61, 22.83], [4.34, 9.36, 24.46], [0.83, 9.4, 24.46], [-3.01, 4.91, 24.62], [0.5, 13.85, 24.62], [-0.67, 4.03, 24.84], [-4.18, 7.22, 24.84], [4.1, 8.09, 25.42], [0.59, 10.67, 25.42], [1.8, 11.78, 25.47], [-1.7, 6.97, 25.47], [3.92, 8.51, 27.0], [0.4, 10.28, 27.0], [-2.82, 4.65, 27.12], [0.66, 14.02, 27.05], [1.93, 12.22, 27.96], [-1.58, 6.5, 27.97], [-1.85, 2.8, 28.38], [1.62, 8.42, 28.14], [2.76, 10.31, 29.05], [-0.54, 0.91, 28.98], [-3.8, 6.55, 29.29], [-0.17, 4.7, 29.32], [-2.11, 3.85, 30.67], [1.82, 7.99, 30.81], [-4.13, 7.03, 30.82], [-0.62, 4.49, 30.91], [0.51, 10.85, 31.38], [4.38, 7.94, 30.63], [2.97, 10.22, 31.41], [6.6, 7.61, 31.43], [-4.84, 5.83, 31.66], [-0.49, 5.92, 31.68], [-0.74, 9.27, 46.61], [1.81, 10.46, 46.45], [1.35, 12.93, 46.39], [-3.15, 10.56, 45.95], [-2.76, 8.06, 45.73], [-0.59, 11.56, 45.12], [2.32, 11.75, 44.05], [0.87, 9.41, 44.01], [-1.79, 9.42, 43.63], [3.78, 4.24, 43.52], [-0.28, 11.58, 42.41], [-5.17, 5.64, 41.94], [2.24, 10.61, 41.37], [-2.22, 7.92, 41.39], [-2.75, 10.44, 40.95], [-0.2, 9.33, 40.83], [-0.65, 11.83, 39.44], [1.89, 12.95, 39.31], [1.35, 10.41, 38.87], [-3.11, 8.14, 38.9], [-2.68, 10.68, 38.32], [-0.57, 9.11, 37.83], [2.31, 9.24, 36.69], [0.83, 11.91, 36.62], [-1.78, 11.91, 36.16], [-3.15, 9.26, 36.23], [-0.32, 8.98, 34.97], [1.77, 10.59, 34.47], [-4.9, 5.63, 33.62], [-2.24, 10.41, 33.89], [-2.89, 7.91, 33.67], [-0.21, 11.84, 33.44], [-0.74, 4.27, 46.61], [1.81, 5.46, 46.45], [1.35, 7.93, 46.39], [-3.15, 5.56, 45.95], [-2.76, 3.06, 45.73], [-0.59, 6.56, 45.12], [2.32, 6.74, 44.05], [0.87, 4.41, 44.01], [-1.79, 4.42, 43.63], [-3.23, 6.74, 43.52], [-0.28, 6.58, 42.41], [1.84, 8.14, 41.94], [2.24, 5.61, 41.37], [-2.22, 2.92, 41.39], [-2.75, 5.44, 40.95], [-0.2, 4.33, 40.83], [-0.65, 6.83, 39.44], [1.89, 7.95, 39.31], [1.35, 5.41, 38.87], [3.9, 10.64, 38.9], [-2.73, 5.67, 38.35], [-0.59, 4.06, 37.93], [2.38, 4.22, 36.81], [0.92, 6.89, 36.66], [-1.71, 7.05, 36.45], [-3.44, 4.17, 36.39], [-0.33, 4.23, 35.42], [1.95, 5.56, 34.62], [2.21, 8.01, 34.2], [-2.54, 5.58, 34.51], [-2.71, 3.06, 34.12], [-0.29, 6.33, 33.66], [6.27, 6.77, 46.61], [-5.2, 7.96, 46.45], [1.35, 2.93, 46.39], [3.86, 8.06, 45.95], [4.25, 5.56, 45.73], [-0.59, 1.56, 45.12], [-4.69, 9.24, 44.05], [-6.14, 6.91, 44.01], [5.22, 6.92, 43.63], [3.78, 9.24, 43.52], [-0.28, 1.58, 42.41], [1.84, 3.14, 41.94], [-4.77, 8.11, 41.37], [4.79, 5.42, 41.39], [4.26, 7.94, 40.95], [-0.2, 14.33, 40.83], [-0.65, 1.83, 39.44], [1.89, 2.95, 39.31], [-5.66, 7.91, 38.87], [3.9, 5.64, 38.9], [4.28, 8.16, 38.33], [-0.6, 14.11, 37.76], [-4.6, 6.75, 36.54], [0.91, 1.88, 36.66], [-1.77, 1.93, 36.32], [3.84, 6.78, 36.17], [-0.34, 14.09, 35.07], [-5.39, 8.12, 34.31], [2.28, 3.07, 34.47], [4.84, 8.08, 33.92], [4.23, 5.54, 33.34], [-0.12, 2.49, 33.47]], "largest_force_eV_per_A": 0.046}, "run_times": ["structure search with the learned potential PET-MAD and D3 (288 atoms): 1,743 s on 16 vCPUs (AMD EPYC).", "r²SCAN+rVV10 potentials and edges of a bulk crystal in our DFT code (32 atoms): 19 s on 16 vCPUs (Intel Xeon).", "HSE06 band edges of a bulk crystal in our DFT code (32 atoms): 12 s on 60 vCPUs (AMD EPYC).", "r²SCAN+rVV10 relaxation of a slab in our DFT code, 3 runs (96 to 288 atoms): 178 to 2,323 s each on 16 vCPUs (AMD EPYC).", "r²SCAN+rVV10 single point of a slab in our DFT code, 3 runs (96 to 288 atoms): 101 to 395 s each on 16 vCPUs (AMD EPYC, Intel Xeon)."]}